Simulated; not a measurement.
{"material": "Pm-3m YPt₃(100) on I4/m Ba₂CaWO₆(001)", "family": "metals on semiconductors and insulators", "design": {"substrate": "Ba2CaWO6", "film": "YPt3", "fit": 1}, "method": "One abrupt interface between two stoichiometric slabs in vacuum, at 0 K, with the film strained to the substrate. Indices are on the axes of each space group's standard setting. Each crystal was relaxed beforehand in r²SCAN+rVV10 in VASP. The learned potential PET-MAD ranked its faces and endings, and with D3 chose the arrangement, and but for magnetic metals and some other magnets set the film's thinning and inner displacements and each slab's far face, which DFT holds as they are. r²SCAN+rVV10 in our DFT code (PAW, 480 eV, dipole correction) relaxed up to 6 Å on each side of the interface, and the same atoms of each slab alone, for up to three pairs of endings. The values are those of the pair with the highest work of separation less the cost of its two cuts, which is the potential's less what the bare slabs gain in DFT. Band edges are those of the unstrained bulk crystals in HSE06, plus any spin–orbit shift from r²SCAN in VASP, lined up by the atoms' potentials in each slab's middle, and followed to the interface along any field there.", "check_against_measurements": {"summary": "The barriers were compared with published measurements on 249 pairs, whatever face was measured and with a pair's two barriers related by its measured gap, and were 0.45 eV off for electrons and 0.53 for holes (root mean square), with the largest misses on wide gaps. Their differences between two substrates under one metal beat predicting none, though for electrons only narrowly without the gaps of over 5 eV, but those between two metals on one substrate didn't: they were 0.44 eV off against 0.38, though 70% of those measured at 0.2 eV or more had the right sign. The works were compared with those of 62 pairs, mostly from liquid drops on ceramics or glass and then raised by 28% (the median by which the solid metals' calculated surface energies exceed their liquids' measured surface tensions), and were 0.76 J/m² too high on average, most of all on nitrides, SiC and diamond, and their differences were worse than predicting none (1.04 against 0.54 J/m²). The dipole is unchecked. Where two metals' barriers were calculated to differ by 0.65 eV or more, the measured difference was typically a third of that, so a ranking of metals is the calculation's, and may not hold in real contacts. The 25 electron barriers that were calculated at 0.6 eV or less, with 1.5 eV or more for holes, were 0.5 eV too low on average. About a fifth of the library was added after this comparison: most of its magnets, ordered alloys and semimetals, every crystal of over 24 atoms, and those with Pr, Nd or a noble gas. Eleven electron barriers with those metals, seven of them Cr's, were then 0.77 eV off, or 0.43 without Cr on BN, which was 2.2 eV too low. Three more were stopped unfinished.", "properties": {"electron barrier": {"bar": "missed, with an error in a change of substrate of 0.63 eV, against a bar of 0.40 and 1.31 for predicting no change", "least_change_taken_as_resolved": "0.65 eV"}, "hole barrier": {"bar": "missed, with an error in a change of substrate of 0.80 eV, against a bar of 0.40 and 1.71 for predicting no change", "least_change_taken_as_resolved": "0.8 eV"}}, "failed": {"a barrier's change between two metals on one substrate": "an error of 0.44 eV, against a bar of 0.40 and 0.38 for predicting no change", "work of separation": "an error in a change of 1.04 J/m², against a bar of 0.45 and 0.54 for predicting no change"}}, "known_limit": "Against measurements of liquid metals on crystals with a gap, this method's works of separation did worse than predicting no change. They are those of ideal, clean faces, and can be many times the measured ones, above all on diamond, SiC and nitrides. Our DFT code often warns that a k-mesh, which is shifted off Γ, lacks the crystal's symmetry. For 107 bulk crystals with that warning, the HSE06 gaps were within 0.1 eV of VASP's. Its effect on the slabs is untested.", "warnings": ["Nothing tests how far the two crystals would react in time, or whether this interface could be grown. Other faces, endings or oxygen contents can give very different values."], "substrate": {"formula": "Ba2CaWO6", "space_group": "I4/m", "lattice_lengths_A": [5.925, 5.925, 8.382], "face": "(001)", "cells_in_the_ending": 1, "outer_planes_before_relaxing": "CaWO₄, Ba₂O at 2.0 Å, O at 2.3 Å", "on_the_relaxed_bare_face": "each element's outermost atom lies at a depth of 0.0 Å for Ca, 0.2 Å for O, 0.4 Å for W and 2.2 Å for Ba", "hse06_gap_eV": 4.25, "r2scan_rvv10_gap_without_spin_orbit_coupling_eV": 3.27, "spin_orbit_coupling_included": true, "bare_ionisation_energy_eV": 6.34, "bare_electron_affinity_eV": 2.09}, "film": {"formula": "YPt3", "space_group": "Pm-3m", "lattice_lengths_A": [4.088, 4.088, 4.088], "face": "(100)", "cells_in_the_ending": 1, "outer_planes_before_relaxing": "YPt, Pt₂ at 2.0 Å", "on_the_relaxed_bare_face": "each element's outermost atom lies at a depth of 0.0 Å for Y and 0.2 Å for Pt", "note": "The lattice lengths are the unstrained crystal's, and the bare levels the strained film's.", "bare_work_function_eV": 3.84}, "fit": "2 cells of YPt₃(100) on 1 of Ba₂CaWO₆(001), with [01-1] along [100], in 35.1 Å² and 74 atoms; the film is strained by +2.5% and +2.5% in the plane and −2.5% along its normal", "values": {"electron_barrier_eV": 0.78, "hole_barrier_eV": 3.46, "work_of_separation_J_per_m2": 2.21, "shortest_distance_across_A": 2.37, "interface_dipole_eV": 0.97}, "standard_errors": {}, "definitions": {"electron_barrier_eV": "The substrate's conduction edge less the Fermi level.", "hole_barrier_eV": "The Fermi level less the substrate's valence edge.", "work_of_separation_J_per_m2": "The energy to part the interface into two relaxed slabs, with the film still strained.", "shortest_distance_across_A": "The shortest distance between an atom of the substrate and one of the film.", "interface_dipole_eV": "How far joining raises the film's levels against the substrate's, from where a common vacuum level puts them."}, "search": ["the learned potential PET-MAD, with D3's dispersion, relaxed 32 placings of 4 pairs of endings, and has a work of separation of 2.37 J/m² for this one", "Ba₂CaWO₆ ends, before relaxing and in one cell of its face, in CaWO₄, Ba₂O at 2.0 Å, O at 2.3 Å", "YPt₃ ends, before relaxing and in one cell of its face, in YPt, Pt₂ at 2.0 Å"], "other_endings": ["in the same DFT with Ba₂CaWO₆ ending in Ba₂O, O at 0.3 Å, CaWO₄ at 2.3 Å, which ranks 0.20 J/m² behind: electron barrier 0.30 eV, hole barrier 3.95 eV, dipole +2.52 eV and work of separation 2.02 J/m², with a bare ionisation energy of 5.27 eV for Ba₂CaWO₆ and Y–O nearest across (its joined cell's furthest atom, of Pt, moved 0.28 Å; less sure, for charge in r²SCAN's own bands)", "in the same DFT with YPt₃ ending in Pt₂, YPt at 2.0 Å, which ranks 0.84 J/m² behind: electron barrier 1.74 eV, hole barrier 2.51 eV, dipole +1.50 eV and work of separation 1.38 J/m², with a bare work function of 5.33 eV for YPt₃ and Pt–O nearest across (its joined cell's furthest atom, of Pt, moved 0.20 Å)"], "bonding": "shortest distance across 2.37 Å (Y–O, the film's atom first); contacts within 1.17 times their covalent radii and 0.7 Å of both atoms' shortest: Y–O 11.4 per nm² at 2.37 Å, Pt–W 2.8 per nm² at 2.45 Å, Pt–Ca 2.8 per nm² at 2.77 Å", "structure": {"cell_A": [[5.925, 0.0, 0.0], [0.0, 5.925, 0.0], [0.0, 0.0, 44.8]], "symbols": "O Ba Ba O Ca W O O O O O Ba Ba O Ca W O O O O O Ba Ba O Ca W O O O O O Ba Ba O Ca W O O O O O Ba Ba O Ca W O O O O Pt Pt Y Pt Pt Pt Y Pt Pt Pt Y Pt Pt Pt Y Pt Pt Pt Y Pt Pt Pt Y Pt", "substrate_atoms": 50, "positions_from_the_learned_potential_A": [[0.26, 5.59, 6.78], [2.76, 5.88, 7.08], [5.88, 3.11, 7.07], [2.94, 3.07, 7.13], [5.88, 0.01, 9.01], [2.94, 2.95, 9.05], [4.49, 4.11, 9.12], [1.4, 1.8, 9.0], [1.78, 4.49, 9.17], [4.09, 1.41, 8.99], [2.96, 2.87, 10.98], [0.01, 2.97, 11.2], [2.97, 0.01, 11.2], [5.92, 0.01, 11.34], [2.96, 2.96, 13.26], [0.0, 0.0, 13.26], [1.4, 1.32, 13.26], [4.53, 4.61, 13.26], [4.61, 1.4, 13.26], [1.32, 4.53, 13.26], [0.0, 0.0, 15.18], [2.96, 0.0, 15.36], [0.0, 2.96, 15.36], [2.96, 2.96, 15.53], [0.0, 0.0, 17.45], [2.96, 2.96, 17.45], [4.36, 4.28, 17.45], [1.57, 1.64, 17.45], [1.64, 4.36, 17.45], [4.28, 1.57, 17.45], [2.96, 2.96, 19.37], [0.0, 2.96, 19.55], [2.96, 0.0, 19.55], [0.0, 0.0, 19.72], [2.96, 2.96, 21.65], [5.92, 0.0, 21.62], [1.41, 1.3, 21.65], [4.51, 4.63, 21.66], [4.63, 1.42, 21.66], [1.3, 4.51, 21.66], [0.0, 0.0, 23.57], [2.96, 5.92, 23.66], [0.01, 2.96, 23.65], [2.95, 2.97, 23.99], [5.92, 5.92, 25.8], [2.96, 2.96, 25.98], [4.71, 3.87, 25.92], [1.21, 2.04, 25.93], [2.04, 4.71, 25.93], [3.87, 1.21, 25.92], [1.47, 1.48, 38.02], [4.44, 1.49, 38.02], [5.92, 2.96, 36.14], [5.91, 0.0, 36.11], [1.47, 1.48, 34.13], [4.43, 1.48, 34.13], [5.91, 2.96, 32.16], [5.91, 0.0, 32.16], [1.5, 1.5, 30.15], [4.42, 1.51, 30.15], [0.0, 2.95, 27.73], [5.91, 0.0, 28.58], [4.43, 4.44, 38.02], [1.47, 4.45, 38.02], [2.95, 0.0, 36.14], [2.95, 2.96, 36.11], [4.43, 4.44, 34.13], [1.47, 4.45, 34.13], [2.95, 0.0, 32.16], [2.95, 2.96, 32.17], [4.41, 4.43, 30.15], [1.48, 4.42, 30.15], [2.94, 0.0, 27.73], [2.96, 2.97, 28.45]], "relaxed_positions_A": [[0.26, 5.59, 6.78], [2.76, 5.88, 7.08], [5.88, 3.11, 7.07], [2.94, 3.07, 7.13], [5.88, 0.01, 9.01], [2.94, 2.95, 9.05], [4.49, 4.11, 9.12], [1.4, 1.8, 9.0], [1.78, 4.49, 9.17], [4.09, 1.41, 8.99], [2.96, 2.87, 10.98], [0.01, 2.97, 11.2], [2.97, 0.01, 11.2], [5.92, 0.01, 11.34], [2.96, 2.96, 13.26], [0.0, 0.0, 13.26], [1.4, 1.32, 13.26], [4.53, 4.61, 13.26], [4.61, 1.4, 13.26], [1.32, 4.53, 13.26], [0.0, 0.0, 15.18], [2.96, 0.0, 15.36], [0.0, 2.96, 15.36], [2.96, 2.96, 15.53], [0.0, 0.0, 17.45], [2.96, 2.96, 17.45], [4.36, 4.28, 17.45], [1.57, 1.64, 17.45], [1.64, 4.36, 17.45], [4.28, 1.57, 17.45], [2.96, 2.96, 19.37], [0.0, 2.96, 19.55], [2.96, 0.0, 19.55], [0.0, 0.0, 19.72], [2.96, 2.96, 21.68], [5.92, 0.0, 21.63], [1.45, 1.26, 21.63], [4.48, 4.66, 21.63], [4.66, 1.45, 21.63], [1.26, 4.48, 21.63], [-0.0, 0.0, 23.57], [2.96, 5.92, 23.68], [0.0, 2.96, 23.68], [2.96, 2.96, 23.98], [5.92, 5.92, 25.84], [2.96, 2.96, 25.98], [4.72, 3.86, 25.9], [1.2, 2.06, 25.9], [2.06, 4.72, 25.9], [3.86, 1.2, 25.9], [1.48, 1.48, 37.96], [4.44, 1.48, 37.96], [5.92, 2.96, 36.08], [5.92, 0.0, 36.06], [1.48, 1.48, 34.08], [4.44, 1.48, 34.08], [5.92, 2.96, 32.1], [5.92, 0.0, 32.11], [1.51, 1.5, 30.12], [4.42, 1.52, 30.12], [-0.0, 2.96, 27.73], [5.92, 0.0, 28.61], [4.44, 4.44, 37.96], [1.48, 4.45, 37.96], [2.96, 0.0, 36.08], [2.96, 2.96, 36.06], [4.44, 4.44, 34.08], [1.48, 4.45, 34.08], [2.96, 0.0, 32.1], [2.96, 2.96, 32.14], [4.4, 4.42, 30.12], [1.5, 4.41, 30.12], [2.96, 0.0, 27.73], [2.96, 2.96, 28.43]], "largest_force_eV_per_A": 0.071}, "run_times": ["structure search with the learned potential PET-MAD and D3 (74 atoms): 176 s on 16 vCPUs (AMD EPYC).", "r²SCAN+rVV10 potentials and edges of a bulk crystal in our DFT code (10 atoms): 16 s on 16 vCPUs (Intel Xeon).", "HSE06 band edges of a bulk crystal in our DFT code (10 atoms): 11 s on 16 vCPUs (AMD EPYC).", "r²SCAN+rVV10 relaxation of a slab in our DFT code, 7 runs (24 to 74 atoms): 29 to 653 s each on 16 vCPUs (AMD EPYC, Intel Xeon).", "r²SCAN+rVV10 single point of a slab in our DFT code, 7 runs (24 to 74 atoms): 26 to 440 s each on 16 vCPUs (AMD EPYC, Intel Xeon)."]}